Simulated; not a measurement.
{"formula": "Na6OBr4", "space_group": "R-3c", "property": "band gap", "method": {"name": "HSE06, without phonons or spin–orbit coupling, but for the values that name the coupling", "program": "dft", "known_error": "In our tests on 150 semiconductors to which it gave 1 to 4 eV, HSE06 missed the measured gap by 0.3 eV on average, and was up to about 1 eV too narrow in ionic ones."}, "values": {"band_gap_eV": 3.19, "gap_type": "direct", "valence_top_at": "Γ", "conduction_bottom_at": "Γ", "least_direct_gap_eV": 3.19, "band_gap_with_spin_orbit_eV": 3.19}, "structure": {"cell": {"a": 11.311, "c": 14.099}, "sites": [["Na", "36f", 0.0223, 0.1717, 0.4064], ["O", "6b", 0, 0, 0], ["Br", "6a", 0, 0, 0.25], ["Br", "18e", 0.3574, 0, 0.25]], "relaxed_in": "r²SCAN", "starting_structure": "a guess, made by putting other elements into another crystal's structure, and relaxing or resizing it with learned potentials"}, "ground_state": {"method": "r²SCAN", "program": "dft", "energy_above_hull_meV_per_atom": 34, "band_gap_eV": 2.43, "magnetic_order": "none"}, "notes_on_the_results": {"notes": ["Spin–orbit coupling doesn't change the gap in r²SCAN on this structure, and so is taken not to change HSE06's."]}, "run_times": {"this_property": ["HSE06 single point with band energies (22 atoms, 3×3×3 k-mesh, bands at 3 k-points): 54 s on 16 vCPUs (Intel Xeon).", "r²SCAN+SOC single point with band energies (22 atoms, 3×3×3 k-mesh, with a search for the band edges over many further k-points): 18 s on 16 vCPUs (Intel Xeon).", "Together these used 19 vCPU-minutes.", "Of these, the runs added for a study of the band edges with spin–orbit coupling (methods run: r²SCAN+SOC) used 4.8 vCPU-minutes.", "A calculation may also rest on runs that weren't added for it."]}}